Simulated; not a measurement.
{"formula": "Nb7S12", "space_group": "C2/m", "property": "magnetic ground state among collinear orders", "method": {"name": "r²SCAN+rVV10", "program": "dft", "known_error": "On metals with no moment on V to Ni or in an f shell in our tests, it told rightly whether a magnet has a net moment or is an antiferromagnet in 4 of 7, gave moments to 7 of 18 that have no magnetic order, and made weak magnets' moments several times too large. Its competing phases and elements may have used one too. Put on one zero, their energies agreed within 0.13 meV per atom in nine of ten, but about one magnetic run in fifty ended in another state."}, "notes": ["The moments are spins alone, and a site's is that within a sphere whose radius is about 0.4 of its atom's shortest bond.", "A label such as Nb1 counts that element's sites, in the structure's order.", "r²SCAN+rVV10 can give a metal moments that are too large, or that the real one lacks, and can choose the wrong order."], "caution": "Some of these results are doubtful; see the notes after them.", "values": {"magnetic_order": "antiferromagnetic", "kind_of_order_is_decided_in_this_method": false, "net_moment_μB_per_formula_unit": 0.0, "site_moments_μB": {"Nb1": [0.79, -0.79], "Nb2": [0.04, -0.04]}, "list_of_orders": [{"order": "the ground state's order (spins opposed in none of the Nb1–Nb1 pairs at 5.77 Å and all at 12.56 Å)", "energy_meV_per_magnetic_atom": -0.8}, {"order": "parallel spins", "energy_meV_per_magnetic_atom": 0}, {"order": "spins opposed in 1/3 of the Nb1–Nb1 pairs at 5.77 Å and none at 12.56 Å", "energy_meV_per_magnetic_atom": 6.1}, {"order": "spins opposed in 2/3 of the Nb1–Nb1 pairs at 5.77 Å and none at 12.56 Å", "energy_meV_per_magnetic_atom": 15.0}]}, "structure": {"cell": {"a": 5.77, "b": 9.993, "c": 12.564, "beta": 98.79}, "sites": [["Nb", "2a", 0, 0, 0], ["Nb", "4i", 0.0848, 0, 0.255], ["Nb", "8j", 0.0845, 0.3333, 0.2535], ["S", "4i", 0.2082, 0, 0.6215], ["S", "4i", 0.2923, 0, 0.8744], ["S", "8j", 0.209, 0.167, 0.1256], ["S", "8j", 0.2067, 0.3329, 0.6216]], "relaxed_in": "r²SCAN+rVV10", "starting_structure": "a guess, made by putting other elements into another crystal's structure, and relaxing or resizing it with learned potentials"}, "ground_state": {"method": "r²SCAN+rVV10", "program": "dft", "energy_above_hull_meV_per_atom": 18}, "notes_on_the_results": {"notes": ["By their coarse meshes of k-points, the list's energies can be several meV off.", "The magnetic order is undecided, since the lowest states are too close to rank with confidence. One of them has a net moment of 0.8 μB per formula unit, and the values are for another. Spins are parallel out to 11.54 Å, and opposed in all of the Nb1–Nb1 pairs at 12.56 Å and in all at 13.00 Å. The spins form alternating (001) layers, 12.4 Å apart.", "This is the lowest state found from eight collinear starts. The list's distances and energies, per magnetic atom, are from rougher runs with fewer k-points, on the structure relaxed from parallel spins. With the two compared states relaxed and with the full k-points, this state lies 0.8 meV per magnetic atom below parallel spins. The list leaves out further states, from +15.1 up. The atoms that count as magnetic here are 1/7 of the Nb."]}}